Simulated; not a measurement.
{"formula": "Y7Ni5In6Ge3", "space_group": "P-6", "property": "plasma frequency and Fermi velocity", "method": {"name": "r²SCAN", "program": "The DFT code and BoltzTraP2 26.3.1", "known_error": "In our tests on 28 metals, its plasma frequencies missed the measured ones by 13% in the median and were mostly too high, most of all in the magnets Fe and FeSn, at 1.7 and 2.6 times the measured."}, "notes": ["BoltzTraP2 interpolated the bands from 168 irreducible k-points. The sums over the Fermi surface are at 300 K, without spin–orbit coupling. The plasma frequency is Drude's, unscreened. All electrons are taken to have one mean free path λ, which isn't calculated. Correlations that make electrons heavier are left out."], "values": {"plasma_frequency_eV": 2.39, "rms_fermi_velocity_1e5_m_per_s": 3.62, "resistivity_times_mean_free_path_1e-16_ohm_m2": 33.3, "lowest_plasma_frequency_eV": 1.18, "highest_plasma_frequency_eV": 3.79, "resistivity_times_mean_free_path_along_best_axis_1e-16_ohm_m2": 13.7, "resistivity_times_mean_free_path_along_worst_axis_1e-16_ohm_m2": 117}, "structure": {"cell": {"a": 11.198, "c": 3.995}, "sites": [["Y", "1a", 0, 0, 0], ["Y", "3j", 0.0766, 0.3745, 0], ["Y", "3j", 0.3768, 0.2881, 0], ["Ni", "1c", "1/3", "2/3", 0], ["Ni", "1e", "2/3", "1/3", 0], ["Ni", "3k", 0.2463, 0.0787, 0.5], ["In", "3k", 0.1581, 0.6403, 0.5], ["In", "3k", 0.5129, 0.1592, 0.5], ["Ge", "3k", 0.0733, 0.844, 0.5]], "relaxed_in": "r²SCAN", "starting_structure": "a guess, made by putting other elements into another crystal's structure, and relaxing or resizing it with learned potentials"}, "ground_state": {"method": "r²SCAN", "program": "dft", "energy_above_hull_meV_per_atom": 0, "magnetic_order": "none"}, "notes_on_the_results": {"notes": ["The plasma frequency is 1.18 eV in the ab plane and 3.79 along c, with a root mean square of 2.39. On their own k-mesh, these sums have 0.34 states per eV and atom at the Fermi level.", "The resistivity times λ is 117 × 10⁻¹⁶ Ω m² in the ab plane and 13.7 along c, with a harmonic mean of 33.3."]}, "run_times": {"this_property": ["r²SCAN single point with band energies, 5 runs (21 atoms, 160 k-points): from 26 s (bands at 35 k-points) to 2.2 min (bands at 320 k-points) on 16 vCPUs (AMD EPYC), summing to 5.5 min.", "BoltzTraP2, band interpolation and Boltzmann transport, 3 runs (21 atoms): from 2 s (13 bands, 35 irreducible k-points) to 4 s (14 bands, 72 irreducible k-points) on 4 vCPUs (Intel Xeon), summing to 9 s.", "Together these used 89 vCPU-minutes."]}}